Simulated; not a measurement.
{"title": "Ordered monolayers of R–NH₂ (R = butyl) on bare Rh(111)", "method": "Plane-wave PAW DFT in VASP 6.6.1, at 0 K with no vibrations. rev-vdW-DF2 relaxed the structures, and r²SCAN+rVV10, optB88-vdW and BEEF-vdW are single points on those. The three vdW-DFs use VASP's recommended PAW datasets at 500 eV, and r²SCAN+rVV10 harder ones at 600 eV. The single points have real-space projectors, a dipole correction and on a metal a finer mesh of k-points than the relaxations. Smearing is Gaussian, of 0.15 eV on a metal and otherwise 0.03, and energies are extrapolated to none. At each density, rigid molecules with extended chains were packed from random starts, the learned potential PET-MAD-S with D3 relaxed and varied the best of those, and DFT relaxed the lowest few. The free molecule is the lowest of up to four conformers, with its chain extended.", "known_errors": "This kind of calculation missed our marks against measured monolayers, each of which was compared at its measured density, or else at the one with the lowest energy per molecule. For 33 layers the change of work function was off by 0.5 to 0.6 eV (69 to 87%, by the functional), mostly too negative, which is about as poor as guessing one value. Only 8 of those were measured from a clean face, and there rev-vdW-DF2 was off by 0.4 eV (56%). The tilts of 22 were off by 23° (109%), mostly too large. The thicknesses of 13 were off by 18%, and the densities of 18 by 19%, both mostly too small. The energies are unchecked. A second, harder search of 55 random layers found a packing over 0.1 eV lower for 3 of them, by up to 0.3 eV (16%). It moved their changes of work function, which depend strongly on the packing, by about 0.14 eV (12%) on average, and by up to 1.6 eV. Finer k-points moved 16 layers' energies by at most 0.02 eV (0.3% on average). The layer is a perfect crystal with at most three molecules in its cell, on a flat face. So small a cell can space the heads unevenly, which overstates a layer's crowding. A real layer has disordered chains, domains and pinholes, and may rebuild the face, as thiolates do on Cu, Ag and Au by binding adatoms. The search started from the stated form of the head, with acidic protons free to move, so another form may be lower. No barrier to forming the layer, or to its falling apart, was calculated. The energies leave out the entropy that a gas loses on binding, and any solvent, so they don't by themselves say which density forms. ", "face": {"name": "bare Rh(111)", "made": "The slab was cut from the bulk crystal, with 4 atomic layers. The lowest 2 are held at the bulk's places. It keeps the lattice constants of r²SCAN+rVV10, and was relaxed again in each layer's own cell.", "caveat": "In r²SCAN+rVV10 this slab is slightly lower with weak magnetic moments, which are probably an artefact of the functional."}, "molecule": {"formula": "C₄H₁₁N", "smiles": "NCCCC", "R": "butyl"}, "equation": "R–NH₂ → RNH₂*", "notation": "* marks what is on the face, and a negative energy is downhill from the clean face and the gas. A tilt is from the face's normal, and the thickness runs from the clean face's highest atom to each molecule's highest, both other than H, and is averaged over the cell's molecules. The change of work function is that of the vacuum level over the face, against that under the slab.", "layers": [{"molecules_per_nm²": 5.36, "area_per_molecule_Å²": 18.6, "molecules_in_the_cell": 1, "k_points": "10×10", "energy_of_the_equation_per_molecule_eV": {"rev-vdW-DF2": -1.21, "r²SCAN+rVV10": -1.33, "optB88-vdW": -1.34, "BEEF-vdW": -0.78}, "energy_per_area_in_rev-vdW-DF2_eV_per_nm²": -6.5, "change_of_work_function_eV": {"rev-vdW-DF2": -3.37, "r²SCAN+rVV10": -3.4, "optB88-vdW": -3.35, "BEEF-vdW": -3.28}, "work_function_of_the_clean_slab_eV": {"rev-vdW-DF2": 5.46, "r²SCAN+rVV10": 5.25, "optB88-vdW": 5.46, "BEEF-vdW": 5.36}, "tilt_of_each_tail_degrees": [5], "thickness_Å": 7.1, "gauche_bonds_within_the_cell's_tails": 0, "each_molecule's_bonds_to_the_face_Å": ["N–Rh 2.16"], "packings_relaxed_with_the_potential": 53, "DFT's_other_packings_above_it_eV_per_molecule": [0.0, 0.1]}, {"molecules_per_nm²": 4.6, "area_per_molecule_Å²": 21.7, "molecules_in_the_cell": 2, "k_points": "5×9", "energy_of_the_equation_per_molecule_eV": {"rev-vdW-DF2": -1.27, "r²SCAN+rVV10": -1.39, "optB88-vdW": -1.38, "BEEF-vdW": -0.86}, "energy_per_area_in_rev-vdW-DF2_eV_per_nm²": -5.8, "change_of_work_function_eV": {"rev-vdW-DF2": -3.13, "r²SCAN+rVV10": -3.16, "optB88-vdW": -3.12, "BEEF-vdW": -3.02}, "work_function_of_the_clean_slab_eV": {"rev-vdW-DF2": 5.46, "r²SCAN+rVV10": 5.25, "optB88-vdW": 5.46, "BEEF-vdW": 5.36}, "tilt_of_each_tail_degrees": [21, 18], "thickness_Å": 6.9, "gauche_bonds_within_the_cell's_tails": 0, "each_molecule's_bonds_to_the_face_Å": ["N–Rh 2.16", "N–Rh 2.16"], "packings_relaxed_with_the_potential": 80, "DFT's_other_packings_above_it_eV_per_molecule": [0.11, 0.15]}, {"molecules_per_nm²": 4.02, "area_per_molecule_Å²": 24.9, "molecules_in_the_cell": 1, "k_points": "9×9", "energy_of_the_equation_per_molecule_eV": {"rev-vdW-DF2": -1.35, "r²SCAN+rVV10": -1.51, "optB88-vdW": -1.48, "BEEF-vdW": -0.84}, "energy_per_area_in_rev-vdW-DF2_eV_per_nm²": -5.4, "change_of_work_function_eV": {"rev-vdW-DF2": -2.86, "r²SCAN+rVV10": -2.89, "optB88-vdW": -2.86, "BEEF-vdW": -2.78}, "work_function_of_the_clean_slab_eV": {"rev-vdW-DF2": 5.46, "r²SCAN+rVV10": 5.24, "optB88-vdW": 5.45, "BEEF-vdW": 5.35}, "tilt_of_each_tail_degrees": [54], "thickness_Å": 5.4, "gauche_bonds_within_the_cell's_tails": 0, "each_molecule's_bonds_to_the_face_Å": ["N–Rh 2.15"], "packings_relaxed_with_the_potential": 62, "DFT's_other_packings_above_it_eV_per_molecule": [0.03, 0.03]}], "between_the_densities": {"molecules_per_nm²_with_the_lowest_energy_per_molecule": {"rev-vdW-DF2": 4.02, "r²SCAN+rVV10": 4.02, "optB88-vdW": 4.02, "BEEF-vdW": 4.6}, "one_density_is_within_0.05_eV_of_the_lowest_in_every_method": true, "energy_of_each_added_molecule_eV": {"from 4.02 to 4.60 per nm²": {"rev-vdW-DF2": -0.7, "r²SCAN+rVV10": -0.6, "optB88-vdW": -0.8, "BEEF-vdW": -1.0}, "from 4.60 to 5.36 per nm²": {"rev-vdW-DF2": -0.9, "r²SCAN+rVV10": -1.0, "optB88-vdW": -1.1, "BEEF-vdW": -0.3}}, "note": "An added molecule's energy is a small difference between two layers, which magnifies their errors several times."}, "structure_of_one_layer": {"molecules_per_nm²": 4.6, "cell_Å": [[-6.696, -6.959, 0.0], [4.018, -2.32, 0.0], [0.0, 0.0, 36.0]], "atoms_Å": ["Rh 2.68 -3.09 1.00 held", "Rh 0.00 -1.55 3.19 held", "Rh 1.34 -2.33 5.37", "Rh 2.69 -3.08 7.63", "Rh 0.00 -3.09 1.00 held", "Rh 1.34 -3.87 3.19 held", "Rh -1.34 -2.32 5.36", "Rh -0.00 -3.09 7.52", "Rh -2.68 -7.73 1.00 held", "Rh -5.36 -6.19 3.19 held", "Rh -4.02 -6.96 5.34", "Rh -2.69 -7.73 7.51", "Rh 1.34 -0.77 1.00 held", "Rh 2.68 -1.55 3.19 held", "Rh -0.01 -0.01 5.37", "Rh 1.35 -0.76 7.52", "Rh -1.34 -5.41 1.00 held", "Rh 0.00 -6.19 3.19 held", "Rh -2.67 -4.64 5.37", "Rh -1.34 -5.41 7.63", "Rh -4.02 -5.41 1.00 held", "Rh -2.68 -6.19 3.19 held", "Rh -1.34 -6.96 5.36", "Rh -4.02 -5.43 7.52", "Rh -2.68 -3.09 1.00 held", "Rh -1.34 -3.87 3.19 held", "Rh -0.01 -4.65 5.37", "Rh -2.68 -3.09 7.52", "N -1.38 -0.87 9.79", "C -0.35 -0.20 10.62", "C -0.36 -0.64 12.08", "C 0.75 0.02 12.90", "C 0.81 -0.49 14.34", "H -2.32 -0.54 10.03", "H -1.35 -1.89 9.92", "H -0.50 0.89 10.51", "H 0.63 -0.42 10.15", "H -1.34 -0.42 12.54", "H -0.24 -1.75 12.13", "H 0.59 1.11 12.90", "H 1.72 -0.15 12.40", "H -0.14 -0.31 14.86", "H 1.01 -1.57 14.37", "H 1.61 0.01 14.91", "N -1.45 -5.67 9.78", "C -0.45 -5.09 10.69", "C -0.54 -5.62 12.12", "C 0.55 -5.04 13.03", "C 0.50 -5.60 14.44", "H -2.41 -5.38 10.02", "H -1.43 -6.70 9.81", "H -0.55 -3.99 10.64", "H 0.54 -5.32 10.24", "H -1.54 -5.40 12.54", "H -0.44 -6.72 12.09", "H 0.45 -3.94 13.06", "H 1.54 -5.24 12.58", "H -0.46 -5.39 14.93", "H 0.63 -6.70 14.44", "H 1.30 -5.18 15.08"]}, "run_times": ["rev-vdW-DF2 relaxation of a molecule in VASP, with the learned potential PET-MAD-S choosing the steps, 2 runs (16 atoms): 189 to 276 s each on 32 vCPUs (AMD EPYC).", "single points of a molecule in VASP, in rev-vdW-DF2, optB88-vdW, BEEF-vdW (16 atoms): 224 s on 32 vCPUs (AMD EPYC).", "single points of a molecule in VASP, in r²SCAN+rVV10 (16 atoms): 197 s on 32 vCPUs (Intel Xeon).", "search over packings with the learned potential PET-MAD-S and D3, 2 runs (28 to 32 atoms): 118 to 143 s each on 16 vCPUs (AMD EPYC, Intel Xeon).", "rev-vdW-DF2 relaxation in VASP, with the learned potential PET-MAD-S choosing the steps, 14 runs (12 to 32 atoms): 660 to 2,600 s each on 16 vCPUs (AMD EPYC, Intel Xeon).", "single points in VASP, in rev-vdW-DF2, optB88-vdW, BEEF-vdW, 8 runs (12 to 32 atoms): 1,677 to 5,858 s each on 16 vCPUs (AMD EPYC, Intel Xeon).", "single points in VASP, in r²SCAN+rVV10, 6 runs (12 to 60 atoms): 1,604 to 5,827 s each on 32 vCPUs (AMD EPYC, Intel Xeon).", "single points in VASP, in rev-vdW-DF2, with spin, 2 runs (28 to 32 atoms): 961 to 1,075 s each on 16 vCPUs (AMD EPYC).", "search over packings with the learned potential PET-MAD-S and D3 (60 atoms): 208 s on 32 vCPUs (Intel Xeon).", "rev-vdW-DF2 relaxation in VASP, with the learned potential PET-MAD-S choosing the steps, 3 runs (60 atoms): 2,339 to 2,532 s each on 32 vCPUs (AMD EPYC).", "single points in VASP, in rev-vdW-DF2, optB88-vdW, BEEF-vdW, 2 runs (60 atoms): 3,608 to 4,716 s each on 32 vCPUs (AMD EPYC).", "single points in VASP, in rev-vdW-DF2, with spin (60 atoms): 1,429 s on 32 vCPUs (AMD EPYC)."]}